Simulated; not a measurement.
{"series": "Clusters of 3 atoms on bare RuO₂(110)", "what_changes": "the metal", "about": "These values are gathered from the members' own records, and the series may have further members that aren't given here. A pair of members is compared in the methods that have both. The methods disagree on it if two put it in opposite orders, each by more than any stated margin, and it's otherwise too close to tell if one is within that margin. Signs are counted likewise. A percentage is null where the mean size is within the margin. Agreement between methods doesn't show that they're right.", "quantities": [{"quantity": "heaped less flat, for the whole cluster (positive if flat is lower), in eV", "methods_and_checks": ["Slab DFT in our DFT code, on the lowest flat and heaped clusters that a search with learned potentials and DFT found. Each semilocal method relaxed those, and any hybrid's or VASP's values are single points. A positive binding is a gain. One that breaks or much stretches a bond of the slab counts as reacted, and is used only where no other was found, or where most clusters react. A cluster is heaped if an atom sits on top of others, or stands over 1.2 Å above one and clearly further from the slab, so an upright one counts. Any other is called flat, and can be tilted, puckered or even three-dimensional. Either may be a saddle. This method missed our own marks against measurements. In r²SCAN+rVV10, dimers' binding on metals had a median error of 47% (0.09 eV; always guessing the measured median gives 34%), too strong in 6 of 14, with the right sign in 10 of 11 changes over 0.1 eV. Lone atoms' binding, nearly all on metals, had a median error of 26% (0.53 eV; always guessing the measured median gives 15%), too strong in 21 of 26, with the right sign in 48 of 62 changes over 0.1 eV. Whether the flat cluster of six is the lower gave the observed wetting in 50 of 59 pairs, and wrongly said 'wets' in 9 and 'does not wet' in 0, while guessing that metals alone are wetted gets 50. No nitride, silica or passivated face was among these. The search can miss a form's lowest cluster, and the slab, its mesh or a sheet's cell can be too small. A search of twice the effort from another seed, on 25 random pairs whose surface mostly stays intact, ended over 0.1 eV lower for 8 of 129 structures and as much higher for 1 (by at most 1.2 eV, or 11% of that one's binding against free atoms). It found 6 forms that the first hadn't, and missed 3. With a denser mesh (and a metal one layer thicker) or a wider sheet, the binding per atom of 12 clusters of four against free atoms moved by at most 0.09 eV (2%). Heaped less flat moved by at most 0.11 eV (10% of its mean size), but for one case whose new search missed the lowest heap, by 2.0 eV."], "members": [{"member": "Ag", "note": "Its own record lists doubts.", "PBEsol": 0.16, "r²SCAN+rVV10": 0.35, "RPBE": -0.3}, {"member": "Al", "note": "A reacted structure lies 2.8 eV lower in PBEsol. Its own record lists doubts.", "PBEsol": 1.65, "r²SCAN+rVV10": 1.57, "RPBE": 1.05}, {"member": "Au", "note": "In RPBE its lone adatom is another, from a wider search. Its own record lists doubts.", "PBEsol": -0.22, "r²SCAN+rVV10": -0.1, "RPBE": -0.6}, {"member": "Bi", "note": "Its own record lists doubts.", "PBEsol": 1.22, "r²SCAN+rVV10": 1.09, "RPBE": 0.61}, {"member": "Co", "note": "In r²SCAN+rVV10 its lone adatom is another, from a wider search. Its own record lists doubts.", "PBEsol": 1.0, "r²SCAN+rVV10": 1.05, "RPBE": 0.61}, {"member": "Cu", "note": "In r²SCAN+rVV10 and RPBE its lone adatom is another, from a wider search. Its own record lists doubts.", "PBEsol": 0.28, "r²SCAN+rVV10": 0.44, "RPBE": -0.16}, {"member": "Fe", "note": "A reacted structure lies 0.5 eV lower in PBEsol. Its own record lists doubts.", "PBEsol": 1.72, "r²SCAN+rVV10": 1.97, "RPBE": 1.13}, {"member": "In", "note": "Its own record lists doubts.", "PBEsol": 0.88}, {"member": "Ir", "note": "Its own record lists doubts.", "PBEsol": 0.36, "r²SCAN+rVV10": 0.58, "RPBE": 0.29}, {"member": "Mg", "note": "A reacted structure lies 0.4 eV lower in PBEsol. Its own record lists doubts.", "PBEsol": 2.33, "r²SCAN+rVV10": 2.34, "RPBE": 1.74}, {"member": "Mo", "note": "A reacted structure lies 3.8 eV lower in PBEsol. In r²SCAN+rVV10 and RPBE its lone adatom is another, from a wider search. Its own record lists doubts.", "PBEsol": 1.9, "r²SCAN+rVV10": 1.9}, {"member": "Ni", "note": "A reacted structure lies 0.4 eV lower in PBEsol. In RPBE its lone adatom is another, from a wider search. Its own record lists doubts.", "PBEsol": 0.88, "RPBE": 0.33}, {"member": "Pd", "note": "Its own record lists doubts.", "PBEsol": 1.1, "RPBE": 0.71}, {"member": "Pt", "note": "Its own record lists doubts.", "PBEsol": 0.33, "r²SCAN+rVV10": 0.5, "RPBE": 0.02}, {"member": "Rh", "note": "Its own record lists doubts.", "PBEsol": 0.96, "r²SCAN+rVV10": 1.42, "RPBE": 0.72}, {"member": "Ru", "note": "Its own record lists doubts.", "PBEsol": 1.05, "r²SCAN+rVV10": 1.25, "RPBE": 0.68}, {"member": "Sb", "note": "Its own record lists doubts.", "PBEsol": 1.3, "r²SCAN+rVV10": 1.25, "RPBE": 0.7}, {"member": "Sn", "note": "Its own record lists doubts.", "PBEsol": 1.89, "r²SCAN+rVV10": 2.23, "RPBE": 1.33}], "agreement": {"margin": 0.05, "RPBE against PBEsol": {"on_each_member's_sign": {"agree": 13, "disagree": 2, "too_close_to_tell": 1}, "on_each_pair's_order": {"agree": 105, "disagree": 3, "too_close_to_tell": 12}, "mean_difference": -0.447, "mean_absolute_difference_as_percent_of_the_mean_size": 43.5, "mean_absolute_difference_in_changes_between_members_as_percent_of_their_mean_size": 21.4}, "r²SCAN+rVV10 against PBEsol": {"on_each_member's_sign": {"agree": 15, "disagree": 0}, "on_each_pair's_order": {"agree": 93, "disagree": 5, "too_close_to_tell": 7}, "mean_difference": 0.127, "mean_absolute_difference_as_percent_of_the_mean_size": 14.8, "mean_absolute_difference_in_changes_between_members_as_percent_of_their_mean_size": 21.3}}}, {"quantity": "binding per atom, against lone adatoms, in eV", "methods_and_checks": ["Slab DFT in our DFT code, on the lowest flat and heaped clusters that a search with learned potentials and DFT found. Each semilocal method relaxed those, and any hybrid's or VASP's values are single points. A positive binding is a gain. One that breaks or much stretches a bond of the slab counts as reacted, and is used only where no other was found, or where most clusters react. A cluster is heaped if an atom sits on top of others, or stands over 1.2 Å above one and clearly further from the slab, so an upright one counts. Any other is called flat, and can be tilted, puckered or even three-dimensional. Either may be a saddle. This method missed our own marks against measurements. In r²SCAN+rVV10, dimers' binding on metals had a median error of 47% (0.09 eV; always guessing the measured median gives 34%), too strong in 6 of 14, with the right sign in 10 of 11 changes over 0.1 eV. Lone atoms' binding, nearly all on metals, had a median error of 26% (0.53 eV; always guessing the measured median gives 15%), too strong in 21 of 26, with the right sign in 48 of 62 changes over 0.1 eV. Whether the flat cluster of six is the lower gave the observed wetting in 50 of 59 pairs, and wrongly said 'wets' in 9 and 'does not wet' in 0, while guessing that metals alone are wetted gets 50. No nitride, silica or passivated face was among these. The search can miss a form's lowest cluster, and the slab, its mesh or a sheet's cell can be too small. A search of twice the effort from another seed, on 25 random pairs whose surface mostly stays intact, ended over 0.1 eV lower for 8 of 129 structures and as much higher for 1 (by at most 1.2 eV, or 11% of that one's binding against free atoms). It found 6 forms that the first hadn't, and missed 3. With a denser mesh (and a metal one layer thicker) or a wider sheet, the binding per atom of 12 clusters of four against free atoms moved by at most 0.09 eV (2%). Heaped less flat moved by at most 0.11 eV (10% of its mean size), but for one case whose new search missed the lowest heap, by 2.0 eV."], "members": [{"member": "Ag", "note": "Its own record lists doubts.", "PBEsol": 0.65, "r²SCAN+rVV10": 0.73, "RPBE": 0.56}, {"member": "Al", "note": "A reacted structure lies 2.8 eV lower in PBEsol. Its own record lists doubts.", "PBEsol": 0.24, "r²SCAN+rVV10": -0.04, "RPBE": 0.0}, {"member": "Au", "note": "In RPBE its lone adatom is another, from a wider search. Its own record lists doubts.", "PBEsol": 0.89, "r²SCAN+rVV10": 0.9, "RPBE": 0.77}, {"member": "Bi", "note": "Its own record lists doubts.", "PBEsol": 0.49, "r²SCAN+rVV10": 0.41, "RPBE": 0.49}, {"member": "Co", "note": "In r²SCAN+rVV10 its lone adatom is another, from a wider search. Its own record lists doubts.", "PBEsol": 0.51, "r²SCAN+rVV10": 0.22, "RPBE": 0.25}, {"member": "Cu", "note": "In r²SCAN+rVV10 and RPBE its lone adatom is another, from a wider search. Its own record lists doubts.", "PBEsol": 0.7, "r²SCAN+rVV10": 0.61, "RPBE": 0.57}, {"member": "Fe", "note": "A reacted structure lies 0.5 eV lower in PBEsol. Its own record lists doubts.", "PBEsol": 0.4, "r²SCAN+rVV10": 0.18, "RPBE": 0.09}, {"member": "In", "note": "Its own record lists doubts.", "PBEsol": -0.02}, {"member": "Ir", "note": "Its own record lists doubts.", "PBEsol": 1.12, "r²SCAN+rVV10": 1.18, "RPBE": 0.67}, {"member": "Mg", "note": "A reacted structure lies 0.4 eV lower in PBEsol. Its own record lists doubts.", "PBEsol": 0.04, "r²SCAN+rVV10": -0.11, "RPBE": -0.06}, {"member": "Mn", "note": "A reacted structure lies 0.7 eV lower in PBEsol. Its own record lists doubts.", "PBEsol": 0.13, "r²SCAN+rVV10": -0.06, "RPBE": -0.12}, {"member": "Mo", "note": "A reacted structure lies 3.8 eV lower in PBEsol. In r²SCAN+rVV10 and RPBE its lone adatom is another, from a wider search. Its own record lists doubts.", "PBEsol": 0.92, "r²SCAN+rVV10": 0.67}, {"member": "Ni", "note": "A reacted structure lies 0.4 eV lower in PBEsol. In RPBE its lone adatom is another, from a wider search. Its own record lists doubts.", "PBEsol": 0.53, "r²SCAN+rVV10": 0.54, "RPBE": 0.4}, {"member": "Pd", "note": "Its own record lists doubts.", "PBEsol": 0.59, "r²SCAN+rVV10": 0.55, "RPBE": 0.34}, {"member": "Pt", "note": "Its own record lists doubts.", "PBEsol": 1.01, "r²SCAN+rVV10": 0.94, "RPBE": 0.77}, {"member": "Rh", "note": "Its own record lists doubts.", "PBEsol": 0.81, "r²SCAN+rVV10": 0.85, "RPBE": 0.79}, {"member": "Ru", "note": "Its own record lists doubts.", "PBEsol": 0.99, "r²SCAN+rVV10": 1.07, "RPBE": 0.99}, {"member": "Sb", "note": "Its own record lists doubts.", "PBEsol": 0.41, "r²SCAN+rVV10": 0.38, "RPBE": 0.44}, {"member": "Sn", "note": "Its own record lists doubts.", "PBEsol": -0.04, "r²SCAN+rVV10": -0.25, "RPBE": -0.26}, {"member": "Ta", "note": "The surface reacts, and a lower structure may well have been missed.", "PBEsol": -0.16, "r²SCAN+rVV10": -0.47, "RPBE": 0.0}, {"member": "Ti", "note": "The surface reacts, and a lower structure may well have been missed.", "PBEsol": 1.15, "r²SCAN+rVV10": 1.14, "RPBE": 0.85}, {"member": "W", "note": "The surface reacts, and a lower structure may well have been missed.", "PBEsol": -0.52, "r²SCAN+rVV10": -0.99, "RPBE": -0.29}, {"member": "Zn", "note": "Its heaped form is an upright chain, and not a compact mound. Its own record lists doubts.", "PBEsol": 0.46, "r²SCAN+rVV10": 0.52, "RPBE": 0.36}], "agreement": {"margin": 0.04, "r²SCAN+rVV10 against PBEsol": {"on_each_member's_sign": {"agree": 18, "disagree": 1, "too_close_to_tell": 3}, "on_each_pair's_order": {"agree": 211, "disagree": 5, "too_close_to_tell": 15}, "mean_difference": -0.107, "mean_absolute_difference_as_percent_of_the_mean_size": 23.7, "mean_absolute_difference_in_changes_between_members_as_percent_of_their_mean_size": 34.8}, "RPBE against PBEsol": {"on_each_member's_sign": {"agree": 16, "disagree": 1, "too_close_to_tell": 4}, "on_each_pair's_order": {"agree": 179, "disagree": 15, "too_close_to_tell": 16}, "mean_difference": -0.133, "mean_absolute_difference_as_percent_of_the_mean_size": 30.7, "mean_absolute_difference_in_changes_between_members_as_percent_of_their_mean_size": 36.7}}}, {"quantity": "energy per atom over the bulk metal, in eV", "methods_and_checks": ["Slab DFT in our DFT code, on the lowest flat and heaped clusters that a search with learned potentials and DFT found. Each semilocal method relaxed those, and any hybrid's or VASP's values are single points. A positive binding is a gain. One that breaks or much stretches a bond of the slab counts as reacted, and is used only where no other was found, or where most clusters react. A cluster is heaped if an atom sits on top of others, or stands over 1.2 Å above one and clearly further from the slab, so an upright one counts. Any other is called flat, and can be tilted, puckered or even three-dimensional. Either may be a saddle. This method missed our own marks against measurements. In r²SCAN+rVV10, dimers' binding on metals had a median error of 47% (0.09 eV; always guessing the measured median gives 34%), too strong in 6 of 14, with the right sign in 10 of 11 changes over 0.1 eV. Lone atoms' binding, nearly all on metals, had a median error of 26% (0.53 eV; always guessing the measured median gives 15%), too strong in 21 of 26, with the right sign in 48 of 62 changes over 0.1 eV. Whether the flat cluster of six is the lower gave the observed wetting in 50 of 59 pairs, and wrongly said 'wets' in 9 and 'does not wet' in 0, while guessing that metals alone are wetted gets 50. No nitride, silica or passivated face was among these. The search can miss a form's lowest cluster, and the slab, its mesh or a sheet's cell can be too small. A search of twice the effort from another seed, on 25 random pairs whose surface mostly stays intact, ended over 0.1 eV lower for 8 of 129 structures and as much higher for 1 (by at most 1.2 eV, or 11% of that one's binding against free atoms). It found 6 forms that the first hadn't, and missed 3. With a denser mesh (and a metal one layer thicker) or a wider sheet, the binding per atom of 12 clusters of four against free atoms moved by at most 0.09 eV (2%). Heaped less flat moved by at most 0.11 eV (10% of its mean size), but for one case whose new search missed the lowest heap, by 2.0 eV."], "members": [{"member": "Ag", "note": "Its own record lists doubts.", "PBEsol": 0.8, "r²SCAN+rVV10": 0.73, "RPBE": 0.46}, {"member": "Al", "note": "A reacted structure lies 2.8 eV lower in PBEsol. Its own record lists doubts.", "PBEsol": -0.98, "r²SCAN+rVV10": -1.17, "RPBE": -0.76}, {"member": "Au", "note": "In RPBE its lone adatom is another, from a wider search. Its own record lists doubts.", "PBEsol": 0.96, "r²SCAN+rVV10": 1.04, "RPBE": 0.54}, {"member": "Co", "note": "In r²SCAN+rVV10 its lone adatom is another, from a wider search. Its own record lists doubts.", "PBEsol": 1.28, "r²SCAN+rVV10": 0.96, "RPBE": 1.15}, {"member": "Cu", "note": "In r²SCAN+rVV10 and RPBE its lone adatom is another, from a wider search. Its own record lists doubts.", "PBEsol": 0.91, "r²SCAN+rVV10": 0.89, "RPBE": 0.71}, {"member": "Fe", "note": "A reacted structure lies 0.5 eV lower in PBEsol. Its own record lists doubts.", "PBEsol": 0.96, "r²SCAN+rVV10": 0.55, "RPBE": 0.84}, {"member": "Ir", "note": "Its own record lists doubts.", "PBEsol": 2.5, "r²SCAN+rVV10": 2.44, "RPBE": 2.24}, {"member": "Mg", "note": "A reacted structure lies 0.4 eV lower in PBEsol. Its own record lists doubts.", "PBEsol": -1.34, "r²SCAN+rVV10": -1.6, "RPBE": -1.13}, {"member": "Mo", "note": "A reacted structure lies 3.8 eV lower in PBEsol. In r²SCAN+rVV10 and RPBE its lone adatom is another, from a wider search. Its own record lists doubts.", "PBEsol": 0.77, "r²SCAN+rVV10": 0.78}, {"member": "Nb", "note": "The surface reacts, and a lower structure may well have been missed.", "PBEsol": -2.34, "r²SCAN+rVV10": -2.63, "RPBE": -2.7}, {"member": "Ni", "note": "A reacted structure lies 0.4 eV lower in PBEsol. In RPBE its lone adatom is another, from a wider search. Its own record lists doubts.", "PBEsol": 1.23, "r²SCAN+rVV10": 0.94, "RPBE": 1.1}, {"member": "Pd", "note": "Its own record lists doubts.", "PBEsol": 1.36, "r²SCAN+rVV10": 1.28, "RPBE": 1.13}, {"member": "Pt", "note": "Its own record lists doubts.", "PBEsol": 1.73, "r²SCAN+rVV10": 1.71, "RPBE": 1.45}, {"member": "Re", "note": "The surface reacts, and a lower structure may well have been missed.", "PBEsol": 0.69, "r²SCAN+rVV10": 0.88, "RPBE": 0.34}, {"member": "Rh", "note": "Its own record lists doubts.", "PBEsol": 1.89, "r²SCAN+rVV10": 1.69, "RPBE": 1.67}, {"member": "Ru", "note": "Its own record lists doubts.", "PBEsol": 2.08, "r²SCAN+rVV10": 2.02, "RPBE": 1.96}, {"member": "Ta", "note": "The surface reacts, and a lower structure may well have been missed.", "PBEsol": -2.86, "r²SCAN+rVV10": -3.18, "RPBE": -2.92}, {"member": "Ti", "note": "The surface reacts, and a lower structure may well have been missed.", "PBEsol": -3.78, "r²SCAN+rVV10": -4.1, "RPBE": -3.92}, {"member": "W", "note": "The surface reacts, and a lower structure may well have been missed.", "PBEsol": -0.51, "r²SCAN+rVV10": -0.5, "RPBE": -0.69}, {"member": "Zn", "note": "Its heaped form is an upright chain, and not a compact mound. Its own record lists doubts.", "PBEsol": -0.08, "r²SCAN+rVV10": -0.11, "RPBE": -0.12}], "agreement": {"margin": 0.04, "r²SCAN+rVV10 against PBEsol": {"on_each_member's_sign": {"agree": 20, "disagree": 0}, "on_each_pair's_order": {"agree": 177, "disagree": 8, "too_close_to_tell": 5}, "mean_difference": -0.133, "mean_absolute_difference_as_percent_of_the_mean_size": 11.1, "mean_absolute_difference_in_changes_between_members_as_percent_of_their_mean_size": 9.9}, "RPBE against PBEsol": {"on_each_member's_sign": {"agree": 19, "disagree": 0}, "on_each_pair's_order": {"agree": 167, "disagree": 1, "too_close_to_tell": 3}, "mean_difference": -0.166, "mean_absolute_difference_as_percent_of_the_mean_size": 14.2, "mean_absolute_difference_in_changes_between_members_as_percent_of_their_mean_size": 9.6}}}]}